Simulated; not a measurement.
{"property": "binding of a point defect to a dislocation", "host": "Ag", "host_structure": "fcc", "dislocation": "1/2⟨110⟩ edge dislocation", "burgers_vector": "1/2⟨110⟩, 2.87 Å long", "line": "⟨112⟩", "glide_plane": "{111}", "defect": "Pt in place of Ag", "series": ["Substitutes for Ag, and its vacancy, at the 1/2⟨110⟩ edge dislocation in Ag, by defect", "Pt in place of Ag at the dislocations of Ag, by dislocation", "Substitutional Pt at the 1/2⟨110⟩ edge dislocation in fcc elements, by host"], "definition": "The defect's energy in the perfect crystal less that at its best place found at the core, each over the same cell without it, so that a positive value means attraction. The defect is defined by the atoms added and removed, and may take any shape.", "cell": "A periodic cell of 744 atoms, 9.9 Å long along the line, has two straight dislocations of opposite sign. Each lies 25 Å from the nearest other, and the cell was strained to cancel its mean normal stresses across the line, which leaves shear stresses of up to 0.5 GPa. Like dislocations repeat every 45 Å on a glide plane, which makes a split or spread core narrower than a lone one. One dislocation takes the defect.", "method": "Plane-wave PAW DFT in our DFT code, at 0 K, with no vibrations or spin–orbit coupling. Every run has a cutoff of 330 eV (the middle of its fade, and below the program's default for many elements), with our DFT code's larger frozen core for Ag, and Gaussian smearing of 0.25 eV. PBEsol relaxed the structures, at its own lattice. The values in r²SCAN and RPBE are single points on those, scaled to each one's own volume. Each supercell's energy follows our DFT code's search for lower electronic states, magnetic ones included. The reference is a perfect supercell of 288 atoms with the same length along the line. Forces are under 0.02 eV/Å, with the atoms over 11 Å across the line from the defect held, on a 1×1×2 k-mesh that is shifted by a quarter step. Half-shifted meshes of 2×2×6 and 3×3×6 in the two cells, run from the same moments with no new search, change PBEsol's binding by -0.04 eV, which is added to each method's value. They also decide between places within 0.08 eV.", "search": "At the core the learned potential PET-MAD made 39 relaxations, from unlike sites and from random leaps. DFT relaxed 5 structures: the lowest of those and some sites picked for their strain or bonding. The perfect crystal was searched likewise, with 1 in DFT.", "known_errors": "This kind of calculation narrowly missed its check against measurements. r²SCAN gave 9 of 13 bindings within a factor of 1.5 (median error 18%), while H in Al, N in Fe, O in Ta and Ag in Al were 36 to 70% too weak. Differences between like cases had 13 of 16 signs right, but a median error of 53%, where 50% was allowed. That covers only the hosts Al, Fe, Ni, Cu, Ag, Ta and W. In a test with embedded-atom potentials, this cell bound a vacancy 16% more strongly in Al and 26% more strongly in Cu than a cell over twice as wide. In 5 DFT repeats, a line at least half as long again changed the binding by 0.015 eV (3%) on average. In 11 random cases, a search twice as wide and from another seed changed none by over 0.03 eV (3%). On nine bindings in Al, Cu, Mo and W, eight of them in smaller cells, r²SCAN in VASP differed by 0.012 eV (2%) on average, and by at most 0.035 eV (9%). On 27 in Al, Nb and Ta it differed by 0.029 eV (4%) on average, and most for Fe, whose moments differed too: by 0.12 eV (14%) in Ta, and by 0.23 eV in Nb, where our DFT code found no binding. In 58 tests of r²SCAN, PBEsol and RPBE on small cells, these settings gave forces within 0.5% of those at 600 eV with the default cores.", "binding_energy_eV": {"PBEsol": 0.04, "r²SCAN": 0.02, "RPBE": 0.03}, "agreement": "At least one is within 0.03 eV of zero, so the sign is unsure. They span 0.02 eV, or 67% of their mean size.", "by_place": {"about": "PBEsol's binding at each unlike place that it relaxed, on the relaxations' mesh, plus the finer meshes' change of the best place's binding. So the other rows can be 0.1 eV off.", "columns": ["x from the core's middle (Å)", "y", "the clean site's volume (% over the crystal's)", "nearest atoms", "binding (eV)"], "rows": [[-5.5, -3.2, -2.1, "12 Ag at 2.77–2.87 Å", 0.04], [6.9, -0.9, -1.8, "11 Ag at 2.72–2.88 Å", 0.02], [-5.4, -0.9, -2.0, "11 Ag at 2.72–2.88 Å", 0.02], [18.1, -0.4, 0.0, "12 Ag at 2.83–2.86 Å", 0.0, "between the dislocations"], [-6.1, 1.6, 5.7, "13 Ag at 2.76–3.42 Å", -0.13]]}, "structures_in_PBEsol": {"about": "Of the main states. Atoms are given in Å from the guest, with z along the line, and at the core y normal to {111}. The crystal's nearest neighbours are 2.87 Å apart. A Löwdin charge depends on its basis, and suits only a comparison of the two places.", "clean_core": {"atoms_unlike_the_crystal's_by_common_neighbour_analysis_in_4.96_ang_of_line": {"hcp": 12, "other": 9}}, "at_the_core": {"ang_from_the_core's_middle": 6.4, "side": "the extra half-plane's (compressed)", "clean_site's_Voronoi_volume_percent_over_the_crystal's": -2.1, "nearest_atoms": "12 Ag at 2.77–2.87 Å", "ang_off_its_site": 0.0, "host_atoms_that_moved_over_0.3_bonds": 0, "Lowdin_charge_e": -0.27, "moment_added_to_the_cell_muB": 0.0, "atoms": ["Pt 0.00 0.00 0.00", "Ag 2.77 -0.02 -0.07", "Ag -2.77 0.11 0.08", "Ag 1.39 -0.01 2.43", "Ag -1.39 0.04 -2.43", "Ag -1.43 -2.30 -0.78", "Ag 1.43 2.34 0.73", "Ag -1.28 2.39 0.88", "Ag 1.35 -2.36 -0.83", "Ag 1.38 -0.02 -2.51", "Ag -1.38 0.04 2.51", "Ag -0.04 -2.34 1.66", "Ag 0.08 2.34 -1.66", "Ag -2.65 2.48 -1.55", "Ag 2.76 -2.40 1.63", "Ag -2.84 -2.26 1.72", "Ag -0.04 -2.36 -3.30", "Ag 0.08 2.37 3.30", "Ag 2.81 2.38 -1.82"]}, "in_the_perfect_crystal": {"nearest_atoms": "12 Ag at 2.84–2.85 Å", "ang_off_its_site": 0.0, "host_atoms_that_moved_over_0.3_bonds": 0, "Lowdin_charge_e": -0.27, "moment_added_to_the_cell_muB": 0.0, "atoms": ["Pt 0.00 0.00 0.00", "Ag 0.00 2.32 -1.64", "Ag 0.00 -2.32 1.64", "Ag -2.84 0.00 0.00", "Ag 2.84 0.00 0.00", "Ag 1.42 2.32 0.83", "Ag -1.42 -2.32 -0.83", "Ag -1.42 2.32 0.83", "Ag 1.42 -2.32 -0.83", "Ag -1.42 0.00 -2.47", "Ag 1.42 0.00 2.47", "Ag 1.42 0.00 -2.47", "Ag -1.42 0.00 2.47", "Ag -2.87 2.34 -1.66", "Ag 2.87 -2.34 1.66", "Ag -2.87 -2.34 1.66", "Ag 2.87 2.34 -1.66", "Ag 0.00 -2.34 -3.32", "Ag 0.00 2.34 3.32"]}}, "run_times": ["PBEsol relaxation of the host alone in the dipole's cell, with a search for lower electronic states, in our DFT code (744 atoms): 207 s on one H200.", "a search of a defect's sites and shapes, with the learned potential PET-MAD, 2 runs (288 to 744 atoms): 88 to 163 s each on 16 vCPUs (AMD EPYC).", "PBEsol relaxation of the defect in the dipole's cell, with a search for lower electronic states, in our DFT code, 5 runs (744 atoms): 207 to 219 s each on one H100.", "PBEsol single point of the host alone in the dipole's cell, on a finer mesh, in our DFT code (744 atoms): 96 s on one H200.", "PBEsol single point of the defect in the dipole's cell, on a finer mesh, in our DFT code, 3 runs (744 atoms): 144 to 147 s each on one H100.", "r²SCAN single point of the defect in the dipole's cell, with a search for lower electronic states, in our DFT code (744 atoms): 310 s on one H100.", "r²SCAN single point of the host alone in the dipole's cell, with a search for lower electronic states, in our DFT code (744 atoms): 300 s on one H100.", "RPBE single point of the defect in the dipole's cell, with a search for lower electronic states, in our DFT code (744 atoms): 217 s on one H100.", "RPBE single point of the host alone in the dipole's cell, with a search for lower electronic states, in our DFT code (744 atoms): 197 s on one H200.", "PBEsol relaxation of the host alone in the perfect supercell, with a search for lower electronic states, in our DFT code (288 atoms): 394 s on 32 vCPUs (AMD EPYC).", "PBEsol relaxation of the defect in the perfect supercell, with a search for lower electronic states, in our DFT code (288 atoms): 30 s on one H100.", "PBEsol single point of the host alone in the perfect supercell, on a finer mesh, in our DFT code (288 atoms): 27 s on one H200.", "PBEsol single point of the defect in the perfect supercell, on a finer mesh, in our DFT code (288 atoms): 30 s on one H100.", "r²SCAN single point of the defect in the perfect supercell, with a search for lower electronic states, in our DFT code (288 atoms): 46 s on one H100.", "r²SCAN single point of the host alone in the perfect supercell, with a search for lower electronic states, in our DFT code (288 atoms): 821 s on 32 vCPUs (AMD EPYC).", "RPBE single point of the defect in the perfect supercell, with a search for lower electronic states, in our DFT code (288 atoms): 28 s on one H100.", "RPBE single point of the host alone in the perfect supercell, with a search for lower electronic states, in our DFT code (288 atoms): 510 s on 32 vCPUs (AMD EPYC)."]}